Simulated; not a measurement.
{"material": "R-3m Bi₂Se₃(0001) on Fd-3m Si(111)", "family": "junctions of semiconductors and insulators", "design": {"substrate": "Si", "film": "Bi2Se3", "fit": 1}, "method": "One abrupt interface between two stoichiometric slabs in vacuum, at 0 K, with the film strained to the substrate. Indices are on the axes of each space group's standard setting. Each crystal was relaxed beforehand in r²SCAN+rVV10 in VASP. The learned potential PET-MAD ranked its faces and endings, and with D3 chose the arrangement, and but for magnetic metals and some other magnets set the film's thinning and inner displacements and each slab's far face, which DFT holds as they are. r²SCAN+rVV10 in our DFT code (PAW, 480 eV, dipole correction) relaxed up to 6 Å on each side of the interface, and the same atoms of each slab alone, for up to three pairs of endings. The values are those of the pair with the highest work of separation less the cost of its two cuts, which is the potential's less what the bare slabs gain in DFT. A bare slab of diamond, Si, Ge or SiC is then run again, as a single point, from parallel and opposed spins on its atoms that lack a fourth neighbour. If that lowers it by over 0.02 J/m², the joined cell is run from the same start. A cell that spin lowers by over 0.005 J/m², and leaves with a force of over 0.3 eV/Å, is relaxed again with it, and each cell's lowest state counts. That is done for the first pair of endings, and for any other that trails it by less than the first's bare slabs gain plus 0.15 J/m², and their ranking then counts each joined cell's gain too. Band edges are those of the unstrained bulk crystals in HSE06, plus any spin–orbit shift, lined up by the atoms' potentials in each slab's middle, and followed to the interface along any field there. The spin–orbit shifts of Bi₂Se₃ are HSE06's own, on that build. They're how far the whole zone's edges move, against the mean potential, when the coupling is turned on.", "check_against_measurements": {"summary": "The valence offsets were compared with published measurements on 103 pairs, whatever face was measured, and the conduction offsets on 40, many of them derived from measured gaps. They were 0.91 and 0.93 eV off (root mean square). Half of the valence offsets were within 0.38 eV, but 19 missed by over 1 eV, and the worst by 3.9 eV. Sorted afterwards, those with a face that is said to be made neutral by a partly filled plane, or with a warning of a field, did no better than predicting no change, and those with a gap of over 6 eV were about 1.2 eV off. The work and the dipole are unchecked. About a fifth of the library was added after this comparison: most of its magnets, ordered alloys and semimetals, every crystal of over 24 atoms, and those with Pr, Nd or a noble gas.", "properties": {"valence offset": {"bar": "missed, with a mean error in a change of 0.92 eV, against a bar of 0.35 and 1.76 for predicting no change", "least_change_taken_as_resolved": "0.95 eV"}, "conduction offset": {"bar": "missed, with a mean error in a change of 0.70 eV, against a bar of 0.35 and 1.42 for predicting no change", "least_change_taken_as_resolved": "0.95 eV"}}}, "known_limit": "Our DFT code often warns that a k-mesh, which is shifted off Γ, lacks the crystal's symmetry. For 107 bulk crystals with that warning, the HSE06 gaps were within 0.1 eV of VASP's. Its effect on the slabs is untested.", "warnings": ["Nothing tests how far the two crystals would react in time, or whether this interface could be grown. Other faces, endings or oxygen contents can give very different values."], "caution": "Some of these results are doubtful; see the notes after them.", "substrate": {"formula": "Si", "space_group": "Fd-3m", "lattice_lengths_A": [5.431, 5.431, 5.431], "face": "(111)", "cells_in_the_ending": 1, "outer_planes_before_relaxing": "Si, Si at 0.8 Å", "hse06_gap_eV": 1.12, "r2scan_rvv10_gap_without_spin_orbit_coupling_eV": 0.72, "spin_orbit_coupling_included": false, "bare_ionisation_energy_eV": 5.18, "bare_electron_affinity_eV": 4.06}, "film": {"formula": "Bi2Se3", "space_group": "R-3m", "lattice_lengths_A": [4.148, 4.148, 29.205], "face": "(0001)", "cells_in_the_ending": 1, "outer_planes_before_relaxing": "Se, Bi at 1.6 Å", "on_the_relaxed_bare_face": "each element's outermost atom lies at a depth of 0.0 Å for Se and 1.4 Å for Bi", "note": "The lattice lengths are the unstrained crystal's, and the bare levels the strained film's.", "hse06_gap_eV": null, "r2scan_rvv10_gap_without_spin_orbit_coupling_eV": 0.57, "spin_orbit_coupling_included": true, "bare_ionisation_energy_eV": null, "bare_electron_affinity_eV": null}, "fit": "7 cells of Bi₂Se₃(0001) on 9 of Si(111), with [1-540] along [10-1], in 114.9 Å² and 258 atoms; the film is strained by +5.0% and +5.0% in the plane and −5.6% along its normal", "values": {"valence_offset_eV": null, "conduction_offset_eV": null, "work_of_separation_J_per_m2": 1.3, "shortest_distance_across_A": 2.31, "interface_dipole_eV": 0.95, "alignment": null}, "standard_errors": {}, "definitions": {"valence_offset_eV": "The film's valence edge less the substrate's.", "conduction_offset_eV": "The film's conduction edge less the substrate's.", "work_of_separation_J_per_m2": "The energy to part the interface into two relaxed slabs, with the film still strained.", "shortest_distance_across_A": "The shortest distance between an atom of the substrate and one of the film.", "interface_dipole_eV": "How far joining raises the film's levels against the substrate's, from where a common vacuum level puts them."}, "search": ["the learned potential PET-MAD, with D3's dispersion, relaxed 32 placings, and has a work of separation of 1.40 J/m² for this one", "Si ends, before relaxing and in one cell of its face, in Si, Si at 0.8 Å", "Bi₂Se₃ ends, before relaxing and in one cell of its face, in Se, Bi at 1.6 Å", "the far face of Si, away from the interface, is capped with hydrogen, which the count of atoms includes"], "other_endings": [], "bonding": "shortest distance across 2.31 Å (Se–Si, the film's atom first); contacts within 1.17 times their covalent radii and 0.7 Å of both atoms' shortest: Se–Si 6.1 per nm² at 2.31–2.36 Å, Bi–Si 1.7 per nm² at 2.66–2.72 Å", "structure": {"cell_A": [[11.521, 0.0, 0.0], [-5.76, 9.977, 0.0], [0.0, 0.0, 64.8]], "symbols": "Si Si Si Si Si Si Si Si Si Si Si Si Si Si Si Si H Si Si Si Si Si Si Si Si Si Si Si Si Si Si Si Si H Si Si Si Si Si Si Si Si Si Si Si Si Si Si Si Si H Si Si Si Si Si Si Si Si Si Si Si Si Si Si Si Si H Si Si Si Si Si Si Si Si Si Si Si Si Si Si Si Si H Si Si Si Si Si Si Si Si Si Si Si Si Si Si Si Si H Si Si Si Si Si Si Si Si Si Si Si Si Si Si Si Si H Si Si Si Si Si Si Si Si Si Si Si Si Si Si Si Si H Si Si Si Si Si Si Si Si Si Si Si Si Si Si Si Si H Se Bi Se Bi Se Se Bi Se Bi Se Se Bi Se Bi Se Se Bi Se Bi Se Se Bi Se Bi Se Se Bi Se Bi Se Se Bi Se Bi Se Se Bi Se Bi Se Se Bi Se Bi Se Se Bi Se Bi Se Se Bi Se Bi Se Se Bi Se Bi Se Se Bi Se Bi Se Se Bi Se Bi Se Se Bi Se Bi Se Se Bi Se Bi Se Se Bi Se Bi Se Se Bi Se Bi Se Se Bi Se Bi Se Se Bi Se Bi Se Se Bi Se Bi Se", "substrate_atoms": 153, "positions_from_the_learned_potential_A": [[0.01, 0.0, 8.12], [1.93, 1.11, 8.87], [1.93, 1.11, 11.22], [0.01, 2.22, 12.0], [-0.0, 2.22, 14.35], [0.0, 0.0, 15.13], [0.0, 0.0, 17.48], [1.92, 1.11, 18.27], [1.92, 1.11, 20.62], [0.0, 2.22, 21.4], [0.0, 2.22, 23.75], [0.0, 0.0, 24.54], [5.74, 9.97, 26.9], [1.89, 1.07, 27.73], [1.89, 1.03, 30.12], [0.0, 2.32, 30.71], [0.01, 0.01, 6.62], [-1.91, 3.33, 8.12], [0.01, 4.44, 8.87], [0.01, 4.44, 11.22], [-1.91, 5.55, 12.0], [-1.92, 5.54, 14.35], [-1.92, 3.33, 15.13], [-1.92, 3.33, 17.48], [-0.0, 4.43, 18.27], [-0.0, 4.43, 20.62], [-1.92, 5.54, 21.4], [-1.92, 5.54, 23.75], [-1.92, 3.33, 24.54], [9.56, 3.34, 26.88], [-0.01, 4.44, 27.53], [-0.02, 4.47, 29.82], [-1.93, 5.5, 30.66], [-1.91, 3.33, 6.62], [-3.83, 6.66, 8.12], [-1.91, 7.76, 8.87], [-1.91, 7.76, 11.22], [-3.83, 8.87, 12.0], [-3.84, 8.87, 14.35], [-3.84, 6.65, 15.13], [-3.84, 6.65, 17.48], [-1.92, 7.76, 18.27], [-1.92, 7.76, 20.62], [-3.84, 8.87, 21.4], [-3.84, 8.87, 23.75], [-3.84, 6.65, 24.54], [-3.83, 6.65, 26.89], [-1.88, 7.76, 27.64], [-1.84, 7.73, 29.98], [-3.77, 8.73, 30.81], [-3.83, 6.66, 6.62], [3.85, 0.0, 8.12], [5.77, 1.11, 8.87], [5.77, 1.11, 11.22], [3.85, 2.22, 12.0], [3.84, 2.22, 14.35], [-1.92, 9.98, 15.13], [-1.92, 9.98, 17.48], [5.76, 1.11, 18.27], [5.76, 1.11, 20.62], [3.84, 2.22, 21.4], [3.84, 2.22, 23.75], [3.84, 0.0, 24.54], [3.83, 0.01, 26.9], [5.75, 1.1, 27.7], [5.74, 1.11, 30.07], [3.79, 2.16, 30.83], [3.85, 0.01, 6.62], [1.93, 3.33, 8.12], [3.85, 4.44, 8.87], [3.85, 4.44, 11.22], [1.93, 5.55, 12.0], [1.92, 5.54, 14.35], [1.92, 3.33, 15.13], [1.92, 3.33, 17.48], [3.84, 4.43, 18.27], [3.84, 4.43, 20.62], [1.92, 5.54, 21.4], [1.92, 5.54, 23.75], [1.92, 3.33, 24.54], [1.91, 3.28, 26.88], [3.79, 4.4, 27.7], [3.72, 4.4, 30.07], [1.79, 5.59, 30.78], [1.93, 3.33, 6.62], [0.01, 6.66, 8.12], [1.93, 7.76, 8.87], [1.93, 7.76, 11.22], [0.01, 8.87, 12.0], [-0.0, 8.87, 14.35], [0.0, 6.65, 15.13], [0.0, 6.65, 17.48], [1.92, 7.76, 18.27], [1.92, 7.76, 20.62], [0.0, 8.87, 21.4], [0.0, 8.87, 23.75], [0.0, 6.65, 24.54], [0.04, 6.68, 26.87], [1.97, 7.78, 27.66], [2.01, 7.78, 30.01], [0.1, 8.85, 30.78], [0.01, 6.66, 6.62], [7.69, 0.0, 8.12], [9.61, 1.11, 8.87], [9.61, 1.11, 11.22], [7.69, 2.22, 12.0], [7.68, 2.22, 14.35], [7.68, 0.0, 15.13], [7.68, 0.0, 17.48], [9.6, 1.11, 18.27], [9.6, 1.11, 20.62], [7.68, 2.22, 21.4], [7.68, 2.22, 23.75], [7.68, 0.0, 24.54], [7.68, 0.02, 26.89], [9.58, 1.14, 27.68], [9.58, 1.18, 30.04], [7.63, 2.26, 30.84], [7.69, 0.01, 6.62], [5.77, 3.33, 8.12], [7.69, 4.44, 8.87], [7.69, 4.44, 11.22], [5.77, 5.55, 12.0], [5.76, 5.54, 14.35], [5.76, 3.33, 15.13], [5.76, 3.33, 17.48], [7.68, 4.43, 18.27], [7.68, 4.43, 20.62], [5.76, 5.54, 21.4], [5.76, 5.54, 23.75], [5.76, 3.33, 24.54], [5.73, 3.32, 26.9], [7.63, 4.44, 27.68], [7.6, 4.45, 30.04], [5.63, 5.52, 30.8], [5.77, 3.33, 6.62], [3.85, 6.66, 8.12], [5.77, 7.76, 8.87], [5.77, 7.76, 11.22], [3.85, 8.87, 12.0], [3.84, 8.87, 14.35], [3.84, 6.65, 15.13], [3.84, 6.65, 17.48], [5.76, 7.76, 18.27], [5.76, 7.76, 20.62], [3.84, 8.87, 21.4], [3.84, 8.87, 23.75], [3.84, 6.65, 24.54], [3.85, 6.62, 26.89], [5.77, 7.74, 27.66], [5.78, 7.74, 30.02], [3.94, 8.95, 30.79], [3.85, 6.66, 6.62], [2.68, 3.7, 58.18], [1.86, 6.08, 56.76], [4.33, 5.6, 54.9], [3.51, 7.97, 53.08], [1.87, 6.07, 51.63], [4.33, 5.6, 49.03], [3.51, 7.97, 47.58], [1.86, 6.07, 45.73], [4.33, 5.6, 43.89], [3.51, 7.97, 42.44], [1.86, 6.07, 39.84], [4.33, 5.6, 38.39], [3.53, 7.98, 36.5], [1.15, 5.86, 33.4], [4.86, 5.55, 33.03], [10.09, 2.28, 58.18], [-2.25, 4.65, 56.76], [0.22, 4.18, 54.9], [-0.6, 6.55, 53.08], [-2.25, 4.65, 51.63], [0.22, 4.17, 49.03], [-0.6, 6.55, 47.58], [-2.25, 4.64, 45.73], [0.22, 4.17, 43.89], [-0.6, 6.55, 42.44], [-2.25, 4.65, 39.84], [0.22, 4.17, 38.39], [-0.67, 6.82, 36.5], [-1.84, 5.37, 33.3], [-0.1, 3.06, 32.92], [-3.9, 9.41, 58.18], [1.04, 1.8, 56.76], [3.51, 1.32, 54.9], [2.69, 3.7, 53.08], [1.04, 1.79, 51.63], [3.51, 1.32, 49.03], [2.69, 3.7, 47.58], [1.04, 1.79, 45.73], [3.51, 1.32, 43.89], [2.69, 3.7, 42.44], [1.04, 1.79, 39.84], [3.51, 1.32, 38.39], [2.68, 3.56, 36.33], [1.15, 1.66, 34.97], [3.65, 1.66, 33.11], [5.98, 0.85, 58.18], [5.15, 3.23, 56.76], [7.62, 2.75, 54.9], [6.8, 5.12, 53.08], [5.16, 3.22, 51.63], [7.62, 2.74, 49.03], [6.8, 5.12, 47.58], [5.16, 3.22, 45.73], [7.63, 2.75, 43.89], [6.8, 5.12, 42.44], [5.16, 3.22, 39.84], [7.62, 2.75, 38.39], [6.78, 5.21, 36.51], [5.32, 3.27, 34.72], [7.67, 2.56, 33.14], [3.51, 7.98, 58.18], [8.44, 0.38, 56.76], [5.16, 9.88, 54.9], [10.09, 2.27, 53.08], [8.45, 0.37, 51.63], [5.16, 9.87, 49.03], [10.09, 2.27, 47.58], [8.45, 0.37, 45.73], [5.16, 9.87, 43.89], [10.09, 2.27, 42.44], [8.45, 0.37, 39.84], [5.16, 9.87, 38.39], [10.19, 2.1, 36.36], [8.49, 0.3, 34.79], [4.68, 9.41, 32.98], [6.8, 5.13, 58.18], [5.98, 7.5, 56.76], [-3.07, 7.03, 54.9], [-3.89, 9.4, 53.08], [5.98, 7.5, 51.63], [-3.07, 7.02, 49.03], [-3.9, 9.4, 47.58], [5.98, 7.5, 45.73], [-3.07, 7.02, 43.89], [-3.9, 9.4, 42.44], [5.98, 7.5, 39.84], [-3.07, 7.02, 38.39], [-3.89, 9.32, 36.65], [5.88, 7.44, 34.86], [-3.4, 7.99, 33.02], [-0.61, 6.56, 58.18], [-1.43, 8.93, 56.76], [1.04, 8.45, 54.9], [5.98, 0.85, 53.08], [-1.43, 8.92, 51.63], [1.04, 8.45, 49.03], [5.98, 0.85, 47.58], [-1.43, 8.92, 45.73], [1.04, 8.45, 43.89], [5.98, 0.84, 42.44], [-1.43, 8.92, 39.84], [1.04, 8.45, 38.39], [5.97, 0.89, 36.51], [-1.42, 9.01, 34.99], [0.72, 8.7, 33.06]], "relaxed_positions_A": [[0.01, 0.0, 8.12], [1.93, 1.11, 8.87], [1.93, 1.11, 11.22], [0.01, 2.22, 12.0], [0.0, 2.22, 14.35], [0.0, 0.0, 15.13], [0.0, 0.0, 17.48], [1.92, 1.11, 18.27], [1.92, 1.11, 20.62], [0.0, 2.22, 21.4], [0.0, 2.22, 23.75], [0.0, 0.0, 24.54], [5.74, 9.97, 26.9], [1.9, 1.08, 27.73], [1.9, 1.06, 30.12], [0.01, 2.32, 30.75], [0.01, 0.01, 6.62], [-1.91, 3.33, 8.12], [0.01, 4.44, 8.87], [0.01, 4.44, 11.22], [-1.91, 5.55, 12.0], [-1.92, 5.54, 14.35], [-1.92, 3.33, 15.13], [-1.92, 3.33, 17.48], [0.0, 4.43, 18.27], [0.0, 4.43, 20.62], [-1.92, 5.54, 21.4], [-1.92, 5.54, 23.75], [-1.92, 3.33, 24.54], [9.56, 3.35, 26.88], [-0.01, 4.45, 27.56], [-0.01, 4.48, 29.86], [-1.93, 5.51, 30.69], [-1.91, 3.33, 6.62], [-3.83, 6.66, 8.12], [-1.91, 7.76, 8.87], [-1.91, 7.76, 11.22], [-3.83, 8.87, 12.0], [-3.84, 8.87, 14.35], [-3.84, 6.65, 15.13], [-3.84, 6.65, 17.48], [-1.92, 7.76, 18.27], [-1.92, 7.76, 20.62], [-3.84, 8.87, 21.4], [-3.84, 8.87, 23.75], [-3.84, 6.65, 24.54], [-3.82, 6.66, 26.89], [-1.88, 7.77, 27.65], [-1.86, 7.74, 29.99], [-3.79, 8.77, 30.8], [-3.83, 6.66, 6.62], [3.85, 0.0, 8.12], [5.77, 1.11, 8.87], [5.77, 1.11, 11.22], [3.85, 2.22, 12.0], [3.84, 2.22, 14.35], [-1.92, 9.98, 15.13], [-1.92, 9.98, 17.48], [5.76, 1.11, 18.27], [5.76, 1.11, 20.62], [3.84, 2.22, 21.4], [3.84, 2.22, 23.75], [3.84, 0.0, 24.54], [3.84, 0.01, 26.9], [5.76, 1.11, 27.71], [5.76, 1.11, 30.09], [3.81, 2.17, 30.87], [3.85, 0.01, 6.62], [1.93, 3.33, 8.12], [3.85, 4.44, 8.87], [3.85, 4.44, 11.22], [1.93, 5.55, 12.0], [1.92, 5.54, 14.35], [1.92, 3.33, 15.13], [1.92, 3.33, 17.48], [3.84, 4.43, 18.27], [3.84, 4.43, 20.62], [1.92, 5.54, 21.4], [1.92, 5.54, 23.75], [1.92, 3.33, 24.54], [1.91, 3.29, 26.88], [3.8, 4.4, 27.71], [3.74, 4.41, 30.09], [1.81, 5.59, 30.81], [1.93, 3.33, 6.62], [0.01, 6.66, 8.12], [1.93, 7.76, 8.87], [1.93, 7.76, 11.22], [0.01, 8.87, 12.0], [0.0, 8.87, 14.35], [0.0, 6.65, 15.13], [0.0, 6.65, 17.48], [1.92, 7.76, 18.27], [1.92, 7.76, 20.62], [0.0, 8.87, 21.4], [0.0, 8.87, 23.75], [0.0, 6.65, 24.54], [0.04, 6.68, 26.87], [1.98, 7.78, 27.67], [2.0, 7.78, 30.03], [0.08, 8.85, 30.79], [0.01, 6.66, 6.62], [7.69, 0.0, 8.12], [9.61, 1.11, 8.87], [9.61, 1.11, 11.22], [7.69, 2.22, 12.0], [7.68, 2.22, 14.35], [7.68, 0.0, 15.13], [7.68, 0.0, 17.48], [9.6, 1.11, 18.27], [9.6, 1.11, 20.62], [7.68, 2.22, 21.4], [7.68, 2.22, 23.75], [7.68, 0.0, 24.54], [7.69, 0.02, 26.9], [9.59, 1.14, 27.69], [9.59, 1.17, 30.06], [7.66, 2.25, 30.88], [7.69, 0.01, 6.62], [5.77, 3.33, 8.12], [7.69, 4.44, 8.87], [7.69, 4.44, 11.22], [5.77, 5.55, 12.0], [5.76, 5.54, 14.35], [5.76, 3.33, 15.13], [5.76, 3.33, 17.48], [7.68, 4.43, 18.27], [7.68, 4.43, 20.62], [5.76, 5.54, 21.4], [5.76, 5.54, 23.75], [5.76, 3.33, 24.54], [5.73, 3.32, 26.9], [7.63, 4.45, 27.69], [7.62, 4.45, 30.05], [5.65, 5.54, 30.83], [5.77, 3.33, 6.62], [3.85, 6.66, 8.12], [5.77, 7.76, 8.87], [5.77, 7.76, 11.22], [3.85, 8.87, 12.0], [3.84, 8.87, 14.35], [3.84, 6.65, 15.13], [3.84, 6.65, 17.48], [5.76, 7.76, 18.27], [5.76, 7.76, 20.62], [3.84, 8.87, 21.4], [3.84, 8.87, 23.75], [3.84, 6.65, 24.54], [3.85, 6.62, 26.89], [5.76, 7.75, 27.67], [5.77, 7.75, 30.02], [3.93, 8.94, 30.84], [3.85, 6.66, 6.62], [2.71, 3.68, 58.17], [1.89, 6.05, 56.75], [4.36, 5.57, 54.89], [3.54, 7.95, 53.07], [1.89, 6.04, 51.62], [4.36, 5.57, 49.02], [3.53, 7.94, 47.57], [1.89, 6.04, 45.72], [4.36, 5.57, 43.88], [3.54, 7.94, 42.43], [1.89, 6.04, 39.83], [4.36, 5.57, 38.38], [3.5, 7.96, 36.48], [1.16, 5.85, 33.43], [4.81, 5.56, 33.03], [10.11, 2.25, 58.17], [-2.23, 4.63, 56.75], [0.24, 4.15, 54.89], [-0.58, 6.52, 53.07], [-2.22, 4.62, 51.62], [0.24, 4.14, 49.02], [-0.58, 6.52, 47.57], [-2.23, 4.62, 45.72], [0.24, 4.15, 43.88], [-0.58, 6.52, 42.43], [-2.23, 4.62, 39.83], [0.24, 4.14, 38.38], [-0.63, 6.76, 36.52], [-1.88, 5.44, 33.35], [-0.1, 3.08, 32.95], [-3.88, 9.38, 58.17], [1.06, 1.78, 56.75], [3.53, 1.3, 54.89], [2.71, 3.67, 53.07], [1.07, 1.77, 51.62], [3.53, 1.29, 49.02], [2.71, 3.67, 47.57], [1.07, 1.77, 45.72], [3.54, 1.3, 43.88], [2.71, 3.67, 42.43], [1.07, 1.77, 39.83], [3.53, 1.29, 38.38], [2.79, 3.62, 36.33], [1.16, 1.63, 34.98], [3.66, 1.62, 33.13], [6.0, 0.83, 58.17], [5.18, 3.2, 56.75], [7.65, 2.72, 54.89], [6.83, 5.1, 53.07], [5.18, 3.19, 51.62], [7.65, 2.72, 49.02], [6.83, 5.09, 47.57], [5.18, 3.19, 45.72], [7.65, 2.72, 43.88], [6.83, 5.09, 42.43], [5.18, 3.19, 39.83], [7.65, 2.72, 38.38], [6.81, 5.2, 36.49], [5.28, 3.28, 34.8], [7.74, 2.62, 33.16], [3.53, 7.95, 58.17], [8.47, 0.35, 56.75], [5.18, 9.85, 54.89], [10.12, 2.25, 53.07], [8.47, 0.34, 51.62], [5.18, 9.84, 49.02], [10.12, 2.24, 47.57], [8.47, 0.34, 45.72], [5.18, 9.85, 43.88], [10.12, 2.24, 42.43], [8.47, 0.34, 39.83], [5.18, 9.85, 38.38], [10.18, 2.07, 36.33], [8.47, 0.33, 34.84], [4.72, 9.45, 32.99], [6.82, 5.1, 58.17], [6.0, 7.48, 56.75], [-3.05, 7.0, 54.89], [-3.87, 9.37, 53.07], [6.0, 7.47, 51.62], [-3.05, 6.99, 49.02], [-3.87, 9.37, 47.57], [6.0, 7.47, 45.72], [-3.05, 7.0, 43.88], [-3.87, 9.37, 42.43], [6.0, 7.47, 39.83], [-3.05, 6.99, 38.38], [-3.91, 9.28, 36.63], [5.87, 7.43, 34.9], [-3.46, 7.99, 33.0], [-0.58, 6.53, 58.17], [-1.41, 8.9, 56.75], [1.07, 8.42, 54.89], [6.0, 0.82, 53.07], [-1.4, 8.89, 51.62], [1.07, 8.42, 49.02], [6.0, 0.82, 47.57], [-1.4, 8.89, 45.72], [1.07, 8.42, 43.88], [6.0, 0.82, 42.43], [-1.4, 8.89, 39.83], [1.07, 8.42, 38.38], [5.98, 0.88, 36.46], [-1.44, 8.92, 35.02], [0.71, 8.69, 33.06]], "largest_force_eV_per_A": 0.07}, "spins_of_the_dangling_bonds": ["from a start with opposed spins, and in our DFT code's spheres, the 9 atoms with dangling bonds on Si's joining face keep 0.23 µB, of both signs, when it's bare, and next to none in the joined cell", "spin on the dangling bonds of its joining face lowers Si's bare slab by 0.21 J/m², once it's relaxed again", "starting the dangling bonds with spin lowers the joined cell by next to nothing"], "notes_on_the_results": {"warnings": ["Alone, the slab of Si isn't fully reconstructed, and only its spins keep states out of the depths of its gap. Its bare levels, the dipole and the work may therefore be far from a real surface's, and so may the line-up where the crystals hardly bond.", "The slab of Bi₂Se₃ carries a field. The values are less sure for that.", "Over the whole zone, and with spin–orbit coupling, HSE06 leaves Bi₂Se₃ next to no gap, so it has no band edges to line up.", "The joined cell has next to no gap in r²SCAN, so the offsets depend on how the states there are filled.", "The joined cell has rearranged, moving an atom of Bi in Bi₂Se₃ by 1.6 Å, and another search could end elsewhere.", "The dangling bonds' spins were started only in the collinear ways that the method names, on structures that were found without them. r²SCAN often favours magnetism too much, and the real face may have none."], "why_null": "Values of hse06_gap_eV, bare_ionisation_energy_eV, bare_electron_affinity_eV, valence_offset_eV, conduction_offset_eV and alignment that aren't known to be sound are left out."}, "run_times": ["structure search with the learned potential PET-MAD and D3 (258 atoms): 583 s on 16 vCPUs (AMD EPYC).", "r²SCAN+rVV10 potentials and edges of a bulk crystal in our DFT code, 2 runs (2 to 5 atoms): 5 to 10 s each on 16 vCPUs (Intel Xeon).", "HSE06 band edges of a bulk crystal in our DFT code, 2 runs (2 to 5 atoms): 6 to 9 s each on 16 vCPUs (AMD EPYC, Intel Xeon).", "r²SCAN+rVV10 relaxation of a slab in our DFT code, 3 runs (105 to 258 atoms): 171 to 1,024 s each on 16 vCPUs (AMD EPYC, Intel Xeon).", "r²SCAN+rVV10 single point of a slab in our DFT code, 3 runs (105 to 258 atoms): 39 to 236 s each on 16 vCPUs (AMD EPYC).", "r²SCAN+rVV10 single point of a slab, from further starts of its spins, in our DFT code, 3 runs (153 atoms): 138 to 165 s each on 16 vCPUs (Intel Xeon).", "r²SCAN+rVV10 relaxation of a slab, from further starts of its spins, in our DFT code (153 atoms): 670 s on 16 vCPUs (Intel Xeon).", "r²SCAN+rVV10 single point of a slab, from further starts of its spins, in our DFT code (258 atoms): 513 s on 60 vCPUs (AMD EPYC).", "HSE06 band edges of Si, at listed points and over the zone, in our DFT code (2 atoms): 7 s on 16 vCPUs (AMD EPYC).", "HSE06 band edges of Bi₂Se₃, at listed points and over the zone, in our DFT code (5 atoms): 15 s on 16 vCPUs (AMD EPYC).", "HSE06 band edges of Bi₂Se₃ over the zone, without and with spin–orbit coupling, each started from r²SCAN, in our DFT code (5 atoms): 351 s on 16 vCPUs (Intel Xeon)."]}